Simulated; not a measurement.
{"subject": "Diffusion of F as an interstitial along the (113) twin boundary of TiSi2 (C54)", "series": ["Interstitials diffusing along the (113) twin boundary of TiSi2 (C54), in which the moving element changes", "Diffusion of F as an interstitial along grain boundaries of TiSi2 (C54), in which the boundary changes"], "method": "Plane-wave PAW r²SCAN, at a cutoff of 570 eV, with no spin–orbit coupling, zero-point energy, tunnelling or entropy. The periodic cell has 144 sites and one defect, 8.3 Å from its images. Its size is fixed, as are the atoms at its second boundary, 14.3 Å away. The perfect crystal's cell has 96 sites, and meshes that are about as dense. A learned potential proposed the defect's forms and the hops between them, some of several atoms at once, within about 4.5 Å of the boundary. An optimiser of ours then relaxed on r²SCAN's forces the forms that might be lowest, and the forms and saddles of the lowest routes, aiming at 0.03 eV/Å, on 5 k-points and with a Gaussian smearing of 0.25 eV. Those runs had no spin. For some lesser hop it found only a path that stays under the route's top, and no saddle. Hops in which atoms pass from site to site in a ring round the cell, or that take an antisite about half its width from the rest of the defect, were left out. Each relaxed hop was traced from end to end, in steps that move no atom by more than about 1 Å, so a short one may have no points but its ends and its top. No frequencies were calculated. Each energy is a single point on 28 k-points, with a search for lower electronic states, extrapolated from a smearing of 0.15 eV. There the program solves a few k-points and interpolates to the rest, and the search's trials take a coarser mesh. The other methods are such single points on r²SCAN's deciding structures, on 28 k-points, scaled to their own volume of TiSi2: PBEsol (510 eV, lengths × 0.996) and RPBE (510 eV, lengths × 1.0114). Lengths, charges and moments are r²SCAN's. A route is a chain of hops that carries F on without end, at least partly along the named direction, and its migration barrier is its highest point over that defect's lowest form. Each migration barrier counts from the lowest state in its own cell, so where the boundary binds the mover it can have a higher one than the crystal and still carry more.", "known_errors": "In random cases without a gap, a second search, twice as hard and on another potential, changed the easiest direction's value by 0.03 eV on average (2% of the mean value), and by over 0.1 eV in 4 of 32, and the other direction's by 0.02 eV on average (1% of the mean value), and by over 0.1 eV in 3 of 32. In tests, mostly of metals' grain boundaries, a new search in a cell of about twice the area changed the easiest direction's value by 0.15 eV on average (8% of the mean value), and by over 0.1 eV in 7 of 12, and the other direction's by 0.13 eV on average (6% of the mean value), and by over 0.1 eV in 3 of 11. One ordered boundary or interface at 0 K isn't a real one, which is more disordered and has many routes.", "lab_check": "Too few measurements could be compared to pass or fail our migration barriers in conducting compounds. The mean error of r²SCAN was 1.56 eV for 3 loosely measured activation energies of guests in films of TiN (205% of their size, with all of ours too high). Such measurements disagree widely, and a film may have open gaps between its grains.", "clean_boundary": {"method": "r²SCAN", "crystal": "C54", "disorientation_deg": 68.98, "energy_J_m2": 1.369, "excess_volume_A": 0.21, "roomiest_hole_radius_A": 2.13, "roomiest_hole_radius_in_the_bulk_A": 1.74, "repeat_in_coincidence_cells": 1, "found_by": "A search of 7,218 trials on interatomic potentials, ranked by the learned PET-MAD, varied the grains' slide, the boundary's number of atoms and its repeat, at the crystal's composition. r²SCAN relaxed the lowest candidates, and this is the lowest of those that ended soundly, or the simplest that ties with it. Another form lies within 3% of its energy."}, "in_the_perfect_crystal": [{"defect": "F as an interstitial", "searched": {"PET-MAD": {"starts": 33, "forms": 4, "paths": 138}, "r²SCAN": {"forms": 4, "paths": 5, "further_tops_looked_at": 2}}, "forms": [{"form": "A", "F": {"neighbours_A": {"Si": [1.73], "Ti": [1.97, 2.13]}, "next_atom_beyond_those_A": 2.63, "Voronoi_volume_A3": 11.0, "Bader_charge_e": -0.95}, "atoms_between_sites": ["F", "Si"], "host_atoms_well_off_their_sites": 1, "over_the_lowest_form_eV": {"r²SCAN": 0.0}}, {"form": "B", "F": {"neighbours_A": {"Si": [1.77, 2.11], "Ti": [2.27, 2.31]}, "next_atom_beyond_those_A": 2.72, "Voronoi_volume_A3": 11.3, "Bader_charge_e": -0.99}, "atoms_between_sites": ["F", "Si"], "host_atoms_well_off_their_sites": 1, "over_the_lowest_form_eV": {"r²SCAN": 0.03}}, {"form": "C", "F": {"neighbours_A": {"Si": [1.73], "Ti": [1.98, 2.05]}, "next_atom_beyond_those_A": 2.48, "Voronoi_volume_A3": 10.6, "Bader_charge_e": -0.96}, "over_the_lowest_form_eV": {"r²SCAN": 0.15}}], "main_hops": [{"hop": 1, "between_forms": ["B", "A"], "atoms_that_move_A": [["F", 1.55]], "F_at_the_top": {"neighbours_A": {"Si": [1.72], "Ti": [2.0]}, "next_atom_beyond_those_A": 2.35, "Voronoi_volume_A3": 11.7, "Bader_charge_e": -0.96}, "top_over_its_two_ends_eV": {"r²SCAN": [0.2, 0.23]}, "top_over_the_lowest_form_eV": {"r²SCAN": 0.23}}, {"hop": 2, "between_forms": ["C", "C"], "atoms_that_move_A": [["F", 0.88]], "F_at_the_top": {"neighbours_A": {"Si": [1.73], "Ti": [1.95]}, "next_atom_beyond_those_A": 2.38, "Voronoi_volume_A3": 10.6, "Bader_charge_e": -0.95}, "top_over_its_two_ends_eV": {"r²SCAN": [0.08, 0.08]}, "top_over_the_lowest_form_eV": {"r²SCAN": 0.23}}, {"hop": 3, "between_forms": ["A", "C"], "atoms_that_move_A": [["F", 1.51]], "F_at_the_top": {"neighbours_A": {"Ti": [1.95, 2.05], "Si": [2.04, 2.13]}, "next_atom_beyond_those_A": 2.66, "Voronoi_volume_A3": 11.2, "Bader_charge_e": -0.91}, "top_over_its_two_ends_eV": {"r²SCAN": [0.35, 0.19]}, "top_over_the_lowest_form_eV": {"r²SCAN": 0.35}}], "lowest_route_in_any_direction": {"hops_in_a_repeat": 10, "repeat_A": 8.34, "highest_hop": 3, "migration_barrier_eV": {"r²SCAN": 0.35, "PBEsol": 0.29, "RPBE": 0.27}}}], "at_the_boundary": [{"defect": "F as an interstitial", "searched": {"PET-MAD": {"starts": 224, "forms": 113, "paths": 942}, "r²SCAN": {"forms": 17, "paths": 17, "further_tops_looked_at": 28}}, "forms": [{"form": "A", "F": {"height_A": 0.34, "neighbours_A": {"Ti": [1.97, 2.13, 2.17]}, "next_atom_beyond_those_A": 2.72, "Voronoi_volume_A3": 13.0, "Bader_charge_e": -0.83}, "atoms_between_sites": ["F", "Si"], "host_atoms_well_off_their_sites": 1, "over_the_lowest_form_eV": {"r²SCAN": 0.0}}, {"form": "B", "F": {"height_A": 0.39, "neighbours_A": {"Ti": [1.97, 2.11, 2.16]}, "next_atom_beyond_those_A": 2.7, "Voronoi_volume_A3": 12.7, "Bader_charge_e": -0.83}, "atoms_between_sites": ["F", "Si", "Si"], "host_atoms_well_off_their_sites": 2, "over_the_lowest_form_eV": {"r²SCAN": 0.04}}, {"form": "C", "F": {"height_A": 0.38, "neighbours_A": {"Ti": [2.04, 2.05, 2.11]}, "next_atom_beyond_those_A": 2.54, "Voronoi_volume_A3": 12.6, "Bader_charge_e": -0.84}, "atoms_between_sites": ["F", "Si", "Si", "Si", "Si"], "host_atoms_well_off_their_sites": 4, "over_the_lowest_form_eV": {"r²SCAN": 0.17}}, {"form": "D", "F": {"height_A": 0.53, "neighbours_A": {"Ti": [2.01, 2.12], "Si": [2.24]}, "next_atom_beyond_those_A": 2.46, "Voronoi_volume_A3": 12.1, "Bader_charge_e": -0.86}, "atoms_between_sites": ["F", "Si"], "over_the_lowest_form_eV": {"r²SCAN": 0.4}}, {"form": "E", "F": {"height_A": 0.13, "neighbours_A": {"Si": [1.8], "Ti": [2.07, 2.24]}, "next_atom_beyond_those_A": 2.59, "Voronoi_volume_A3": 13.2, "Bader_charge_e": -0.93}, "atoms_between_sites": ["F", "Si", "Si"], "host_atoms_well_off_their_sites": 2, "over_the_lowest_form_eV": {"r²SCAN": 0.92}}, {"form": "F", "F": {"height_A": 0.86, "neighbours_A": {"Si": [1.81, 2.31], "Ti": [2.16, 2.27]}, "next_atom_beyond_those_A": 2.8, "Voronoi_volume_A3": 11.8, "Bader_charge_e": -0.95}, "over_the_lowest_form_eV": {"r²SCAN": 1.09}}, {"form": "G", "F": {"height_A": 0.24, "neighbours_A": {"Si": [1.86], "Ti": [2.0, 2.23]}, "next_atom_beyond_those_A": 2.61, "Voronoi_volume_A3": 13.2, "Bader_charge_e": -0.92}, "atoms_between_sites": ["F", "Si", "Si", "Si"], "host_atoms_well_off_their_sites": 3, "over_the_lowest_form_eV": {"r²SCAN": 1.1}}, {"form": "H", "F": {"height_A": 1.22, "neighbours_A": {"Ti": [1.96, 2.04]}, "next_atom_beyond_those_A": 2.36, "Voronoi_volume_A3": 13.0, "Bader_charge_e": -0.82}, "atoms_between_sites": ["F", "Si", "Si", "Si", "Si"], "host_atoms_well_off_their_sites": 4, "over_the_lowest_form_eV": {"r²SCAN": 1.13}}, {"form": "I", "F": {"height_A": 0.3, "neighbours_A": {"Si": [1.73], "Ti": [1.98]}, "next_atom_beyond_those_A": 2.67, "Voronoi_volume_A3": 12.9, "Bader_charge_e": -0.94}, "atoms_between_sites": ["F", "Si"], "host_atoms_well_off_their_sites": 1, "over_the_lowest_form_eV": {"r²SCAN": 1.15}}, {"form": "J", "F": {"height_A": 0.19, "neighbours_A": {"Si": [1.7]}, "next_atom_beyond_those_A": 2.29, "Voronoi_volume_A3": 12.4, "Bader_charge_e": -0.96}, "over_the_lowest_form_eV": {"r²SCAN": 1.16}}, {"form": "K", "F": {"height_A": 1.4, "neighbours_A": {"Si": [1.88], "Ti": [2.06, 2.07]}, "next_atom_beyond_those_A": 2.67, "Voronoi_volume_A3": 13.0, "Bader_charge_e": -0.93}, "atoms_between_sites": ["F", "Si", "Si"], "host_atoms_well_off_their_sites": 2, "over_the_lowest_form_eV": {"r²SCAN": 1.24}}], "main_hops": [{"hop": 1, "between_forms": ["A", "F"], "atoms_that_move_A": [["F", 2.53], ["Si", 1.29]], "F_at_the_top": {"height_A": 0.86, "neighbours_A": {"Si": [1.81, 2.31], "Ti": [2.17, 2.27]}, "next_atom_beyond_those_A": 2.8, "Voronoi_volume_A3": 11.8, "Bader_charge_e": -0.95}, "top": "Its higher end, as no barrier was found between the two.", "top_over_its_two_ends_eV": {"r²SCAN": [1.09, 0.0]}, "top_over_the_lowest_form_eV": {"r²SCAN": 1.09}}, {"hop": 2, "between_forms": ["F", "I"], "atoms_that_move_A": [["F", 1.37], ["Si", 1.26]], "F_at_the_top": {"height_A": 0.25, "neighbours_A": {"Si": [1.71]}, "next_atom_beyond_those_A": 2.14, "Voronoi_volume_A3": 12.0, "Bader_charge_e": -0.97}, "top_over_its_two_ends_eV": {"r²SCAN": [0.13, 0.07]}, "top_over_the_lowest_form_eV": {"r²SCAN": 1.22}}, {"hop": 3, "between_forms": ["K", "H"], "atoms_that_move_A": [["F", 0.66]], "F_at_the_top": {"height_A": 1.4, "neighbours_A": {"Si": [1.88], "Ti": [2.06, 2.07]}, "next_atom_beyond_those_A": 2.67, "Voronoi_volume_A3": 13.0, "Bader_charge_e": -0.93}, "top": "Its higher end, as no barrier was found between the two.", "top_over_its_two_ends_eV": {"r²SCAN": [0.0, 0.1]}, "top_over_the_lowest_form_eV": {"r²SCAN": 1.24}}, {"hop": 4, "between_forms": ["D", "G"], "atoms_that_move_A": [["F", 1.79], ["Si", 1.36], ["Si", 1.22], ["Si", 0.94]], "F_at_the_top": {"height_A": 0.24, "neighbours_A": {"Ti": [2.0, 2.01]}, "next_atom_beyond_those_A": 2.38, "Voronoi_volume_A3": 12.8, "Bader_charge_e": -0.84}, "top_over_its_two_ends_eV": {"r²SCAN": [0.85, 0.15]}, "top_over_the_lowest_form_eV": {"r²SCAN": 1.25}}, {"hop": 5, "between_forms": ["H", "C"], "atoms_that_move_A": [["F", 2.59]], "F_at_the_top": {"height_A": 1.07, "neighbours_A": {"Ti": [2.0], "Si": [2.03]}, "next_atom_beyond_those_A": 2.48, "Voronoi_volume_A3": 13.2, "Bader_charge_e": -0.88}, "top": "A saddle that converged only to 0.08 eV/Å.", "top_over_its_two_ends_eV": {"r²SCAN": [0.17, 1.13]}, "top_over_the_lowest_form_eV": {"r²SCAN": 1.3}}, {"hop": 6, "between_forms": ["K", "E"], "atoms_that_move_A": [["F", 1.75]], "F_at_the_top": {"height_A": 0.66, "neighbours_A": {"Ti": [1.94, 2.42], "Si": [2.31, 2.56]}, "next_atom_beyond_those_A": 2.66, "Voronoi_volume_A3": 13.5, "Bader_charge_e": -0.83}, "top_over_its_two_ends_eV": {"r²SCAN": [0.28, 0.6]}, "top_over_the_lowest_form_eV": {"r²SCAN": 1.52}}, {"hop": 7, "between_forms": ["E", "J"], "atoms_that_move_A": [["F", 1.8], ["Si", 1.57], ["Si", 1.49]], "F_at_the_top": {"height_A": 0.09, "neighbours_A": {"Si": [1.71], "Ti": [2.0]}, "next_atom_beyond_those_A": 2.52, "Voronoi_volume_A3": 13.1, "Bader_charge_e": -0.95}, "top_over_its_two_ends_eV": {"r²SCAN": [0.64, 0.41]}, "top_over_the_lowest_form_eV": {"r²SCAN": 1.56}}, {"hop": 8, "between_forms": ["G", "I"], "atoms_that_move_A": [["F", 2.17], ["Si", 1.09], ["Si", 1.04], ["Si", 0.94]], "F_at_the_top": {"height_A": 0.01, "neighbours_A": {"Si": [1.85], "Ti": [1.94]}, "next_atom_beyond_those_A": 2.37, "Voronoi_volume_A3": 12.9, "Bader_charge_e": -0.91}, "top_over_its_two_ends_eV": {"r²SCAN": [0.7, 0.65]}, "top_over_the_lowest_form_eV": {"r²SCAN": 1.8}}], "lowest_route_along_[1-10]": {"hops_in_a_repeat": 10, "repeat_A": {"[1-10]": 4.76, "normal to [1-10]": 0.0}, "highest_hop": 7, "migration_barrier_eV": {"r²SCAN": 1.56, "PBEsol": 1.46, "RPBE": 1.39}}, "lowest_route_along_the_normal_to_[1-10]": {"hops_in_a_repeat": 5, "repeat_A": {"[1-10]": 3.6, "normal to [1-10]": 7.52}, "highest_hop": 8, "migration_barrier_eV": {"r²SCAN": 1.8, "PBEsol": 1.46, "RPBE": 1.52}}}], "result": {"in the perfect crystal": {"migration_barrier_eV": {"r²SCAN": 0.35, "PBEsol": 0.29, "RPBE": 0.27}}, "along [1-10]": {"migration_barrier_eV": {"r²SCAN": 1.56, "PBEsol": 1.46, "RPBE": 1.39}}, "along the normal to [1-10]": {"migration_barrier_eV": {"r²SCAN": 1.8, "PBEsol": 1.46, "RPBE": 1.52}}, "segregation_energy_eV_negative_if_bound": {"r²SCAN": -2.58, "PBEsol": -2.31, "RPBE": -2.37}, "easiest_top_over_the_lowest_state_in_the_perfect_crystal_eV": {"r²SCAN": -1.02, "PBEsol": -0.85, "RPBE": -0.98}, "easiest_direction_less_the_perfect_crystal_eV": {"r²SCAN": 1.22, "PBEsol": 1.17, "RPBE": 1.12}, "agreement": "The methods agree on the sign. In r²SCAN, PBEsol and RPBE the migration barrier is higher along the boundary. They span 0.10 eV, or 8% of the largest.", "with_the_segregation_energy_counted": {"about": "That difference plus the segregation energy is the change in the activation energy of the flux that this defect carries, while it's dilute and in equilibrium with the perfect crystal. A strongly bound one soon fills its sites, and then gains less. Another defect may carry more.", "easiest_direction_less_the_perfect_crystal_eV": {"r²SCAN": -1.36, "PBEsol": -1.14, "RPBE": -1.25}, "agreement": "The methods agree on the sign. In r²SCAN, PBEsol and RPBE that flux has a lower activation energy along the boundary. They span 0.22 eV, or 16% of the largest."}, "log10_rates": {"about": "The common logarithm of (kT/h) exp(−E/kT), per second, with that migration barrier as E. The prefactor is assumed, and entropies and correlation are left out, so it may be off by a few powers of ten. It's for a defect that is already there.", "at_100_C": {"easiest direction": {"r²SCAN": -8.2, "PBEsol": -6.8, "RPBE": -5.9, "spread": 2.3}, "perfect crystal": {"r²SCAN": 8.2, "PBEsol": 9.0, "RPBE": 9.2, "spread": 1.0}}, "at_400_C": {"easiest direction": {"r²SCAN": 1.5, "PBEsol": 2.2, "RPBE": 2.7, "spread": 1.2}, "perfect crystal": {"r²SCAN": 10.5, "PBEsol": 11.0, "RPBE": 11.1, "spread": 0.6}}}}, "structures": {"of": "F as an interstitial, at the boundary, relaxed in r²SCAN", "cell_A": [[9.5151, 0.0, 0.0], [3.6002, 7.5218, 0.0], [0.0, 0.0, 28.5201]], "boundary_at_z_A": 14.26, "symbols": "Si Si Si Ti Ti Si Si Ti Si Ti Si Si Si Ti Ti Si Si Ti Si Ti Si Si Si Si Ti Ti Si Si Si Si Ti Ti Si Si Si Si Ti Ti Si Si Si Si Ti Ti Si Si Si Si Ti Si Ti Si Si Si Ti Ti Si Si Si Si Ti Ti Si Si Si Si Ti Ti Si Si Si Si Ti Ti Si Si Si Si Ti Ti Si Si Si Si Si Si Ti Ti Si Si Si Si Ti Ti Si Si Si Si Ti Ti Si Si Si Si Ti Ti Si Si Si Si Ti Si Ti Si Si Si Ti Ti Si Si Si Si Ti Ti Si Si Si Si Ti Ti Si Si Si Si Ti Ti Si Si Si Si Ti Ti Si Si F", "lowest_form_A": [[0.09, 6.03, 0.62], [2.33, 2.71, 0.8], [2.41, 7.12, 0.99], [-0.02, 3.61, 1.32], [1.09, 0.76, 1.96], [1.09, 3.11, 26.73], [-0.12, 5.99, 26.88], [3.6, 1.86, 27.32], [1.19, 0.91, 28.02], [2.4, 4.92, 28.02], [4.85, 6.03, 0.62], [7.09, 2.71, 0.8], [7.17, 7.12, 0.99], [4.74, 3.61, 1.32], [5.85, 0.76, 1.96], [5.85, 3.11, 26.73], [4.64, 5.99, 26.88], [8.36, 1.86, 27.32], [5.94, 0.91, 28.02], [7.16, 4.92, 28.02], [2.34, 4.86, 2.13], [3.52, 1.88, 2.75], [0.03, 5.92, 3.01], [1.17, 3.06, 3.5], [2.37, 7.04, 3.66], [3.53, 4.14, 4.29], [1.12, 0.7, 4.48], [1.17, 5.3, 5.1], [3.56, 1.8, 5.24], [3.6, 6.4, 5.82], [1.17, 2.93, 6.03], [2.35, 0.02, 6.6], [3.53, 4.09, 6.82], [-0.06, 1.16, 7.39], [1.21, 5.18, 7.58], [2.4, 2.27, 8.14], [3.56, 6.33, 8.36], [-0.01, 3.41, 8.94], [2.3, -0.04, 9.14], [2.36, 4.56, 9.74], [0.02, 1.04, 9.91], [0.04, 5.67, 10.43], [2.35, 2.21, 10.68], [2.36, 6.81, 11.32], [-0.0, 3.42, 11.49], [1.18, 0.4, 12.08], [2.42, 4.4, 12.24], [3.69, 1.46, 12.6], [-0.03, 5.55, 12.93], [1.41, 7.35, 13.9], [1.25, 2.61, 13.75], [3.62, 1.59, 14.87], [1.16, 4.87, 15.04], [1.41, 0.6, 15.45], [3.65, 4.01, 15.67], [2.6, 6.76, 16.26], [1.31, 2.77, 16.47], [0.09, 5.65, 17.06], [3.6, 1.61, 17.32], [2.49, 4.51, 17.84], [1.25, 0.49, 18.0], [0.09, 3.39, 18.62], [2.5, 6.83, 18.81], [2.46, 2.23, 19.43], [0.05, 5.73, 19.58], [0.03, 1.11, 20.15], [2.45, 4.58, 20.36], [1.27, 7.49, 20.93], [0.09, 3.42, 21.15], [3.67, 6.34, 21.73], [2.4, 2.32, 21.92], [1.21, 5.22, 22.47], [0.04, 1.16, 22.68], [3.62, 4.08, 23.28], [1.29, 7.52, 23.47], [1.25, 2.91, 24.09], [3.58, 6.44, 24.23], [3.56, 1.81, 24.79], [1.25, 5.26, 25.0], [1.21, 0.7, 25.6], [3.62, 4.06, 25.84], [2.4, 7.06, 26.39], [7.1, 4.86, 2.12], [8.28, 1.88, 2.75], [4.78, 5.92, 3.01], [5.93, 3.06, 3.49], [7.13, 7.04, 3.66], [8.29, 4.14, 4.28], [5.88, 0.7, 4.48], [5.93, 5.3, 5.1], [8.32, 1.79, 5.25], [8.35, 6.4, 5.81], [5.92, 2.93, 6.02], [7.1, 0.02, 6.6], [8.28, 4.09, 6.82], [4.7, 1.16, 7.37], [5.97, 5.18, 7.59], [7.15, 2.28, 8.14], [8.32, 6.34, 8.34], [4.75, 3.42, 8.95], [7.08, -0.04, 9.15], [7.09, 4.57, 9.76], [4.74, 1.05, 9.85], [4.8, 5.67, 10.47], [7.12, 2.22, 10.67], [7.16, 6.77, 11.27], [4.72, 3.38, 11.54], [5.89, 0.42, 11.94], [7.25, 4.34, 12.41], [8.5, 1.56, 12.61], [4.73, 5.55, 13.0], [7.12, 6.58, 13.72], [5.96, 2.53, 13.74], [8.69, 1.5, 14.93], [6.13, 4.74, 15.02], [5.76, 0.48, 15.51], [8.42, 3.86, 15.68], [7.23, 6.77, 16.21], [6.1, 2.68, 16.46], [4.97, 5.6, 17.15], [8.35, 1.61, 17.32], [7.22, 4.49, 17.82], [6.01, 0.48, 18.01], [4.86, 3.37, 18.61], [7.26, 6.83, 18.79], [7.22, 2.23, 19.44], [4.8, 5.72, 19.6], [4.78, 1.12, 20.15], [7.21, 4.59, 20.36], [6.03, 7.49, 20.93], [4.85, 3.42, 21.15], [8.43, 6.34, 21.72], [7.15, 2.32, 21.92], [5.98, 5.22, 22.47], [4.8, 1.16, 22.68], [8.37, 4.08, 23.28], [6.04, 7.52, 23.46], [6.01, 2.91, 24.09], [8.34, 6.44, 24.23], [8.32, 1.8, 24.8], [6.01, 5.26, 24.99], [5.96, 0.7, 25.6], [8.38, 4.06, 25.84], [7.16, 7.06, 26.39], [3.64, 5.91, 14.6]], "top_of_the_easiest_route_A": [[0.09, 6.03, 0.62], [2.33, 2.71, 0.8], [2.41, 7.12, 0.99], [-0.02, 3.61, 1.32], [1.09, 0.76, 1.96], [1.09, 3.11, 26.73], [-0.12, 5.99, 26.88], [3.6, 1.86, 27.32], [1.19, 0.91, 28.02], [2.4, 4.92, 28.02], [4.85, 6.03, 0.62], [7.09, 2.71, 0.8], [7.17, 7.12, 0.99], [4.74, 3.61, 1.32], [5.85, 0.76, 1.96], [5.85, 3.11, 26.73], [4.64, 5.99, 26.88], [8.36, 1.86, 27.32], [5.94, 0.91, 28.02], [7.16, 4.92, 28.02], [2.35, 4.86, 2.13], [3.53, 1.88, 2.75], [0.03, 5.92, 3.01], [1.18, 3.06, 3.49], [2.38, 7.04, 3.66], [3.54, 4.14, 4.28], [1.13, 0.7, 4.48], [1.18, 5.29, 5.1], [3.57, 1.79, 5.24], [3.61, 6.4, 5.81], [1.18, 2.92, 6.03], [2.36, 0.02, 6.6], [3.54, 4.08, 6.82], [-0.04, 1.15, 7.39], [1.24, 5.17, 7.59], [2.42, 2.27, 8.15], [3.58, 6.32, 8.35], [0.01, 3.39, 8.95], [2.33, -0.05, 9.14], [2.39, 4.56, 9.77], [0.03, 1.03, 9.92], [0.07, 5.64, 10.42], [2.39, 2.21, 10.69], [2.41, 6.79, 11.32], [0.04, 3.37, 11.5], [1.26, 0.37, 12.01], [2.48, 4.41, 12.4], [3.78, 1.44, 12.59], [0.03, 5.57, 12.91], [3.23, 7.19, 13.82], [1.21, 2.56, 13.73], [3.64, 1.44, 14.86], [1.36, 4.73, 15.07], [1.35, 0.47, 15.43], [3.66, 3.87, 15.67], [2.54, 6.79, 16.27], [1.24, 2.7, 16.44], [0.12, 5.66, 17.05], [3.54, 1.64, 17.31], [2.43, 4.49, 17.81], [1.21, 0.49, 17.99], [0.08, 3.4, 18.62], [2.48, 6.83, 18.8], [2.43, 2.22, 19.43], [0.03, 5.74, 19.57], [0.0, 1.12, 20.15], [2.43, 4.59, 20.35], [1.25, 7.5, 20.93], [0.07, 3.43, 21.15], [3.65, 6.34, 21.72], [2.38, 2.32, 21.92], [1.2, 5.23, 22.47], [0.03, 1.17, 22.68], [3.6, 4.08, 23.28], [1.27, 7.53, 23.46], [1.24, 2.92, 24.09], [3.58, 6.45, 24.23], [3.55, 1.81, 24.8], [1.25, 5.26, 24.99], [1.2, 0.7, 25.6], [3.61, 4.06, 25.84], [2.4, 7.06, 26.39], [7.11, 4.86, 2.12], [8.28, 1.88, 2.75], [4.79, 5.92, 3.0], [5.94, 3.06, 3.49], [7.14, 7.04, 3.65], [8.3, 4.14, 4.28], [5.89, 0.7, 4.48], [5.94, 5.29, 5.1], [8.34, 1.79, 5.25], [8.37, 6.39, 5.8], [5.94, 2.93, 6.02], [7.12, 0.01, 6.6], [8.3, 4.08, 6.81], [4.72, 1.16, 7.36], [5.99, 5.18, 7.57], [7.17, 2.26, 8.12], [8.34, 6.33, 8.33], [4.78, 3.4, 8.93], [7.11, -0.06, 9.14], [7.13, 4.57, 9.73], [4.76, 1.04, 9.85], [4.82, 5.65, 10.44], [7.15, 2.23, 10.62], [7.19, 6.75, 11.28], [4.75, 3.36, 11.51], [5.96, 0.41, 11.86], [7.3, 4.34, 12.35], [8.37, 1.63, 12.65], [4.85, 5.51, 12.92], [7.14, 6.47, 13.76], [5.97, 2.61, 13.77], [8.13, 1.6, 14.96], [5.97, 4.85, 15.08], [5.9, 0.62, 15.5], [8.39, 3.97, 15.63], [7.23, 6.79, 16.29], [6.08, 2.8, 16.51], [4.84, 5.64, 17.07], [8.36, 1.62, 17.35], [7.22, 4.53, 17.84], [5.98, 0.5, 18.0], [4.82, 3.4, 18.62], [7.23, 6.85, 18.82], [7.19, 2.25, 19.43], [4.79, 5.73, 19.59], [4.76, 1.13, 20.15], [7.19, 4.59, 20.36], [6.01, 7.49, 20.94], [4.83, 3.43, 21.16], [8.41, 6.35, 21.72], [7.14, 2.33, 21.92], [5.96, 5.23, 22.47], [4.79, 1.17, 22.68], [8.36, 4.08, 23.28], [6.03, 7.53, 23.47], [6.0, 2.92, 24.09], [8.33, 6.45, 24.23], [8.31, 1.81, 24.8], [6.01, 5.26, 25.0], [5.96, 0.7, 25.6], [8.37, 4.06, 25.84], [7.16, 7.06, 26.39], [0.37, 6.93, 14.35]]}, "notes_on_the_results": {"doubts": ["For F as an interstitial, at the boundary: its lowest form also has Si of the clean cell over 0.7 Å from any site, as when the guest pushes an atom aside or takes its place.", "For F as an interstitial, in the perfect crystal: its lowest form also has Si of the clean cell over 0.7 Å from any site, as when the guest pushes an atom aside or takes its place."]}, "run_times": ["search for forms and paths on the learned potential PET-MAD (145 atoms): 5,266 s on 16 vCPUs (Intel Xeon).", "r²SCAN relaxations of forms, paths and saddles in the DFT code, 55 runs (97 to 145 atoms): 149 to 3,259 s each on 8 vCPUs (AMD EPYC, AMD EPYC 9755, Intel Xeon, Intel Xeon 6975P-C).", "search for forms and paths on the learned potential PET-MAD, 21 runs (97 to 145 atoms): 3 to 2,738 s each on 8 vCPUs (AMD EPYC, Intel Xeon).", "r²SCAN single point, with a search for lower electronic states, in the DFT code, 18 runs (145 atoms): 41 to 52 s each on one H100.", "PBEsol stresses of the perfect crystal, for its lattice, in the DFT code (6 atoms): 76 s on 16 vCPUs (AMD EPYC).", "PBEsol single point, with a search for lower electronic states, in the DFT code, 6 runs (144 to 145 atoms): 24 to 35 s each on one H100.", "RPBE stresses of the perfect crystal, for its lattice, in the DFT code (6 atoms): 59 s on 16 vCPUs (AMD EPYC).", "RPBE single point, with a search for lower electronic states, in the DFT code, 6 runs (144 to 145 atoms): 22 to 37 s each on one H100.", "r²SCAN single point, with a search for lower electronic states, in the DFT code (144 atoms): 815 s on 16 vCPUs (Intel Xeon 6975P-C).", "r²SCAN single point, with a search for lower electronic states, in the DFT code, 7 runs (96 to 97 atoms): 511 to 1,112 s each on 8 vCPUs (AMD EPYC 9755, Intel Xeon).", "PBEsol single point, with a search for lower electronic states, in the DFT code, 4 runs (96 to 97 atoms): 291 to 343 s each on 8 vCPUs (AMD EPYC, Intel Xeon).", "RPBE single point, with a search for lower electronic states, in the DFT code, 4 runs (96 to 97 atoms): 208 to 303 s each on 8 vCPUs (AMD EPYC, Intel Xeon)."]}